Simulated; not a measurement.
{"formula": "ZrGeF6", "space_group": "P2/c", "property": "effective masses", "method": {"name": "r²SCAN+rVV10 without spin–orbit coupling or phonons, as the bare bands' conductivity masses, averaged over each edge's carriers at 300 K", "program": "The DFT code and BoltzTraP2 26.3.1"}, "notes": ["A carrier's mass is the harmonic mean over directions.", "The distance to the next band is the least at one k-point, among the states within 0.1 eV of the edge.", "Coordinates of k are in the reciprocal axes of the conventional cell.", "The remaining notes are on the crystal's structure and ground state.", "The gap of a halide in r²SCAN+rVV10 is typically 25 to 35% too narrow, by our tests."], "caution": "Some of these results are doubtful; see the notes after them.", "structure": {"cell": {"a": 6.422, "b": 5.195, "c": 7.114, "beta": 118.74}, "sites": [["Zr", "2e", 0, 0.0363, 0.25], ["Ge", "2f", 0.5, 0.5902, 0.25], ["F", "4g", 0.105, 0.1963, 0.0173], ["F", "4g", 0.2424, 0.3112, 0.4174], ["F", "4g", 0.3256, 0.15, 0.8053]], "relaxed_in": "r²SCAN+rVV10", "starting_structure": "a guess, made by putting other elements into another crystal's structure, and relaxing or resizing it with learned potentials"}, "values": {"electron_mass_mₑ": 6.7, "electron_masses_by_direction_mₑ": {"at 11° from c": 2.9, "at 11° from the normal to the bc plane": 12, "along b": 48}, "electron_mass_within_layers_mₑ": 4.7, "electron_density_of_states_mass_mₑ": 7.7, "effective_density_of_conduction_states_at_300_K_per_cm3": 5.4e+20, "conduction_bottom_at": "zone-boundary point k = (0.5, 0, 0)", "distance_to_the_next_conduction_band_eV": 0.09, "hole_mass_mₑ": 2.7, "hole_masses_by_direction_mₑ": {"at 9° from the normal to the bc plane": 1.7, "at 9° from c": 3.9, "along b": 4.0}, "hole_mass_within_layers_mₑ": 2.4, "hole_density_of_states_mass_mₑ": 2.8, "effective_density_of_valence_states_at_300_K_per_cm3": 1.2e+20, "valence_top_at": "zone-boundary point k = (0.5, 0.5, 0)", "distance_to_the_next_valence_band_eV": 0.27}, "ground_state": {"method": "r²SCAN+rVV10", "program": "dft", "energy_above_hull_meV_per_atom": 18, "magnetic_order": "none"}, "notes_on_the_results": {"notes": ["The remaining notes are on the crystal's structure and ground state.", "An estimate puts this formula's other structure higher. It rests on a stored DFT result in the DFT code's r²SCAN, shifted by a fit to the scale of the DFT code's r²SCAN+rVV10. Only the shift depends on a structure that a learned potential relaxed."], "on_the_method": {"known_error": "We have no test on bands as narrow as its electrons', whose masses depend strongly on the functional, and whose real carriers often hop as small polarons, while in our tests the holes' masses of nine semiconductors were 13% off HSE06's."}}, "run_times": {"this_property": ["r²SCAN+rVV10 single point with band energies, 5 runs (16 atoms, 48 k-points): from 8 s (bands at 189 k-points) to 16 s (bands at 320 k-points) on 16 vCPUs (AMD EPYC), summing to 60 s.", "BoltzTraP2, band interpolation and Boltzmann transport (16 atoms, 5 bands, 529 irreducible k-points): 7 s on 4 vCPUs (AMD EPYC).", "Together these used 16 vCPU-minutes."]}}